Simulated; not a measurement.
{"series": "Competing phases: perovskite GdMO₃, stress-free", "what_changes": "M", "about": "These values are gathered from the members' own records, and the series may have further members that aren't given here. A pair of members is compared in the methods that have both. The methods disagree on it if two put it in opposite orders, each by more than any stated margin, and it's otherwise too close to tell if one is within that margin. Signs are counted likewise. A percentage is null where the mean size is within the margin. Agreement between methods doesn't show that they're right.", "quantities": [{"quantity": "the ilmenite-type phase's energy over the perovskite one's, in meV per formula unit", "methods_and_checks": ["DFT in VASP at 0 K, in small ordered cells, from structures that the learned potential PET-MAD proposed. Each functional has its own relaxations, but for HSE06, which is on the r²SCAN+rVV10 structures. For such cells it has no check against measurements."], "members": [{"member": "Al", "r²SCAN+rVV10": 1170.4, "PBEsol": 1052.0, "LDA": 1156.4, "HSE06": 1022.8}, {"member": "Sc", "r²SCAN+rVV10": 404.4, "PBEsol": 343.8, "LDA": 407.5, "HSE06": 286.6}], "agreement": {"margin": 1.5, "all methods": {"on_each_member's_sign": {"agree": 2, "disagree": 0}, "on_each_pair's_order": {"agree": 1, "disagree": 0}}, "PBEsol against r²SCAN+rVV10": {"on_each_member's_sign": {"agree": 2, "disagree": 0}, "on_each_pair's_order": {"agree": 1, "disagree": 0}, "mean_difference": -89.5, "mean_absolute_difference_as_percent_of_the_mean_size": 11.4, "mean_absolute_difference_in_changes_between_members_as_percent_of_their_mean_size": 7.5}, "LDA against r²SCAN+rVV10": {"on_each_member's_sign": {"agree": 2, "disagree": 0}, "on_each_pair's_order": {"agree": 1, "disagree": 0}, "mean_difference": -5.45, "mean_absolute_difference_as_percent_of_the_mean_size": 1.1, "mean_absolute_difference_in_changes_between_members_as_percent_of_their_mean_size": 2.2}, "HSE06 against r²SCAN+rVV10": {"on_each_member's_sign": {"agree": 2, "disagree": 0}, "on_each_pair's_order": {"agree": 1, "disagree": 0}, "mean_difference": -133.0, "mean_absolute_difference_as_percent_of_the_mean_size": 16.9, "mean_absolute_difference_in_changes_between_members_as_percent_of_their_mean_size": 3.9}}}, {"quantity": "the 4H hexagonal phase's energy over the perovskite one's, in meV per formula unit", "methods_and_checks": ["DFT in VASP at 0 K, in small ordered cells, from structures that the learned potential PET-MAD proposed. Each functional has its own relaxations, but for HSE06, which is on the r²SCAN+rVV10 structures. For such cells it has no check against measurements."], "members": [{"member": "Al", "r²SCAN+rVV10": 574.8, "PBEsol": 553.5, "LDA": 615.1, "HSE06": 525.2}, {"member": "Sc", "r²SCAN+rVV10": 584.1, "PBEsol": 510.8, "LDA": 585.8, "HSE06": 471.3}], "agreement": {"margin": 1.5, "all methods": {"on_each_member's_sign": {"agree": 2, "disagree": 0}, "on_each_pair's_order": {"agree": 0, "disagree": 1}}, "PBEsol against r²SCAN+rVV10": {"on_each_member's_sign": {"agree": 2, "disagree": 0}, "on_each_pair's_order": {"agree": 0, "disagree": 1}, "mean_difference": -47.3, "mean_absolute_difference_as_percent_of_the_mean_size": 8.2, "mean_absolute_difference_in_changes_between_members_as_percent_of_their_mean_size": 559.1}, "LDA against r²SCAN+rVV10": {"on_each_member's_sign": {"agree": 2, "disagree": 0}, "on_each_pair's_order": {"agree": 0, "disagree": 1}, "mean_difference": 21.0, "mean_absolute_difference_as_percent_of_the_mean_size": 3.6, "mean_absolute_difference_in_changes_between_members_as_percent_of_their_mean_size": 415.1}, "HSE06 against r²SCAN+rVV10": {"on_each_member's_sign": {"agree": 2, "disagree": 0}, "on_each_pair's_order": {"agree": 0, "disagree": 1}, "mean_difference": -81.2, "mean_absolute_difference_as_percent_of_the_mean_size": 14.0, "mean_absolute_difference_in_changes_between_members_as_percent_of_their_mean_size": 679.6}}}]}